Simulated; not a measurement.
{"property": "how strain changes a point defect's energies", "host": "orthorhombic Si2N2O", "formula": "Si2N2O", "defect": "N on a site of O paired with N on a site of O", "symbol": "N_O–N_O", "method": "Plane-wave PAW DFT, in a supercell of 160 sites with one k-point away from Γ, Gaussian smearing of 0.01 eV and no symmetry, at 0 K and without vibrations, dispersion or spin–orbit coupling. Each charge starts from its own lowest site, structure and spin, which a search of many sites, rebonded shapes and random moves had found in r²SCAN and HSE06, without strain and with an older build. HSE06 relaxed the atoms to 0.005 eV/Å without strain, and to 0.01 at each strain of the series. DD-r²SCAN and r²SCAN each moved the atoms again, without strain. Each method has its own lattice and elastic constants, and its cutoff's middle is 510 eV in HSE06, 570 eV in DD-r²SCAN and 570 eV in r²SCAN. DD-r²SCAN is a dielectric-dependent global hybrid on r²SCAN, whose 31.1% of exact exchange is the inverse of r²SCAN's optical permittivity. Each relaxed cell was searched for lower electronic states, with an open shell's net spin held. A strained one starts from the unstrained structure and magnetic order, so another form may come lower under strain. Dipoles come from the stress less the perfect supercell's, averaged over the defect's own symmetry. Charged formation energies have Kumagai and Oba's correction, with r²SCAN's static permittivity and its slope in the strain. Their dipoles take the band edge's own slope, in place of the program's estimated offset.", "known_error": "Against measurements, and as a share of their mean size, HSE06 missed the volumes of 12 dopants in Si, Ge, GaAs and diamond by 20% on average, the pressure shifts of 16 levels in Si, Ge, GaAs and InP by 19%, and the traceless dipoles of 6 defects in Si and diamond by 26%, with every clear sign right. Most of those levels' shifts are largely the band's own. No other host was checked, and so no oxide or nitride.", "definitions": "Strain and stress are positive in tension. The conventional cell's a lies along x and its b in the plane of x and y, and tensors are listed as xx, yy, zz, yz, xz and xy. The elastic dipole is minus the formation energy's slope in the strain, with the atoms' chemical potentials fixed. The relaxation volume is that energy's slope in the pressure, where 1 Å³ is 6.24 meV/GPa. It's the crystal's change of volume at a fixed number of sites. An atom's listed neighbours are only its nearest, and may leave out bonds that are over about a tenth longer. A charged defect's values depend on where its electrons go, and have the Fermi level tied to the valence band's top unless they name the conduction band. Where a strain splits either edge, dipoles and slopes take its mean, while the series takes the highest valence state and the lowest conduction one. Under biaxial strain the crystal is a film on the named plane with a free face, and under uniaxial stress a bar along the named direction with free sides, both by linear elasticity. The values hold only for the printed form and its copies under the host's symmetry. Any form on an unlike site or along an unlike bond wasn't strained, though it can lie close in energy and have slopes of the other sign.", "notes": ["By the search it can also take the charge -2, at which it wasn't strained.", "All the methods share a supercell and k-point that needn't have the host's symmetry. Where an unpaired electron has nearly equal orbitals to choose from, that can pick one or turn the dipole."], "host_crystal": {"space_group": "Cmc2_1", "a_b_c_Å": {"HSE06": [8.887, 5.506, 4.857], "DD-r²SCAN": [8.832, 5.474, 4.829], "r²SCAN": [8.885, 5.501, 4.856]}, "volume_per_atom_Å3": {"HSE06": 11.88, "DD-r²SCAN": 11.67, "r²SCAN": 11.87}, "bulk_modulus_GPa": {"HSE06": 143, "DD-r²SCAN": 147, "r²SCAN": 134}, "elastic_constants_in_HSE06_GPa": {"C11": 337, "C12": 91, "C13": 59, "C22": 260, "C23": 39, "C33": 337, "C44": 143, "C55": 64, "C66": 80}, "band_gap_eV": {"HSE06": 6.59, "DD-r²SCAN": 8.2, "r²SCAN": 5.63}, "gap_under_pressure_meV_per_GPa": {"HSE06": 57.8, "DD-r²SCAN": 63.2, "r²SCAN": 66.4}, "dipole_to_add_per_unit_charge_for_the_conduction_band_in_HSE06_eV": [11.1, 5.8, 9.1, 0.0, 0.0, 0.0]}, "states": [{"charge": 2, "net_spin_μB": 0, "structure_in_HSE06": {"point_group_within_0.1_Å": "m", "in_words": "One N lies between the sites, with 1 N at 1.24 Å. A second has the same distances. A site of O, which in the perfect crystal has 2 neighbours at a mean 1.62 Å, is empty, with 2 Si at 1.91 Å from its middle. A site of O, which in the perfect crystal has 2 neighbours at a mean 1.62 Å, is empty, with 2 Si at 1.85 Å from its middle. The host's other largest moves are N by 0.39 Å and N by 0.39 Å.", "nearest_atoms_Å": ["N 0.00 0.39 -0.39", "N 0.00 -0.35 0.61", "Si 1.80 -0.74 1.32", "Si -1.79 -0.73 1.32", "Si 1.84 0.75 -1.01", "Si -1.84 0.76 -1.02", "N 2.34 0.67 0.58", "N -2.35 0.68 0.58"]}, "Bader_charges_and_volumes_in_HSE06": "N -0.80 e and 13.4 Å³; N -0.85 e and 13.4 Å³; the perfect host's N -2.39 e and 17.4 Å³; the perfect host's O -1.69 e and 17.7 Å³; the perfect host's Si +3.24 e and 3.0 Å³", "elastic_dipole_eV": {"HSE06": [1.9, 13.9, 4.9, 4.5, 0.0, 0.0], "DD-r²SCAN": [1.3, 14.6, 5.4, 4.7, 0.0, 0.0], "r²SCAN": [0.8, 13.2, 4.6, 4.7, 0.0, 0.0]}, "relaxation_volume_Å3": {"HSE06": 8.7, "DD-r²SCAN": 8.9, "r²SCAN": 8.7}, "relaxation_volume_with_the_Fermi_level_at_the_conduction_band_Å3": {"HSE06": 27.3, "DD-r²SCAN": 29.2, "r²SCAN": 30.0}, "slopes_of_the_formation_energy": {"meV_per_%_of_biaxial_strain": {"(0 0 1)": {"HSE06": -144, "DD-r²SCAN": -144, "r²SCAN": -129}}, "meV_per_%_of_strain_under_uniaxial_stress": {"[1 0 0]": {"HSE06": 34, "DD-r²SCAN": 42, "r²SCAN": 37}}}}, {"charge": 1, "net_spin_μB": 1, "structure_in_HSE06": {"point_group_within_0.04_Å": "m", "in_words": "One N lies between the sites, with 1 N at 1.37 Å and 2 Si at 1.84 Å. One N lies between the sites, with 1 N at 1.37 Å and 2 Si at 1.84 to 1.85 Å. A site of O, which in the perfect crystal has 2 neighbours at a mean 1.62 Å, is empty, with 2 Si at 1.80 to 1.81 Å from its middle. A site of O, which in the perfect crystal has 2 neighbours at a mean 1.62 Å, is empty, with 2 Si at 1.74 Å from its middle. The host's other largest moves are N by 0.40 Å and N by 0.40 Å. The largest moments, in μB, are 0.44 on N and 0.36 on N.", "nearest_atoms_Å": ["N 0.00 0.48 -0.42", "N 0.00 -0.39 0.64", "Si -1.69 -0.74 1.30", "Si 1.69 -0.75 1.29", "Si 1.73 0.74 -1.00", "Si -1.73 0.74 -1.00", "N 2.35 0.63 0.57", "N -2.35 0.63 0.57"]}, "Bader_charges_and_volumes_in_HSE06": "N -1.18 e and 14.8 Å³; N -1.24 e and 14.4 Å³", "elastic_dipole_eV": {"HSE06": [2.1, 11.6, 4.4, 4.6, 0.0, 0.0], "DD-r²SCAN": [2.1, 12.6, 5.0, 4.8, 0.0, 0.0], "r²SCAN": [3.0, 12.3, 4.9, 4.5, 0.0, 0.0]}, "relaxation_volume_Å3": {"HSE06": 7.5, "DD-r²SCAN": 8.1, "r²SCAN": 9.0}, "relaxation_volume_with_the_Fermi_level_at_the_conduction_band_Å3": {"HSE06": 16.8, "DD-r²SCAN": 18.3, "r²SCAN": 19.6}, "slopes_of_the_formation_energy": {"meV_per_%_of_biaxial_strain": {"(0 0 1)": {"HSE06": -124, "DD-r²SCAN": -133, "r²SCAN": -141}}, "meV_per_%_of_strain_under_uniaxial_stress": {"[1 0 0]": {"HSE06": 23, "DD-r²SCAN": 26, "r²SCAN": 14}}}}, {"charge": 0, "net_spin_μB": 0, "structure_in_HSE06": {"point_group_within_0.1_Å": "m", "in_words": "One N lies between the sites, with 1 N at 1.53 Å and 2 Si at 1.74 Å. One N lies between the sites, with 1 N at 1.53 Å and 2 Si at 1.76 Å. A site of O, which in the perfect crystal has 2 neighbours at a mean 1.62 Å, is empty, with 2 Si at 1.72 to 1.73 Å from its middle. A site of O, which in the perfect crystal has 2 neighbours at a mean 1.62 Å, is empty, with 2 Si at 1.67 to 1.68 Å from its middle. The host's other largest moves are N by 0.42 Å and N by 0.42 Å.", "nearest_atoms_Å": ["N 0.00 0.61 -0.45", "N 0.00 -0.45 0.66", "Si 1.62 -0.78 1.27", "Si -1.61 -0.78 1.27", "Si 1.65 0.72 -0.99", "Si -1.65 0.72 -0.99", "N 2.37 0.57 0.55", "N -2.37 0.57 0.55"]}, "Bader_charges_and_volumes_in_HSE06": "N -1.58 e and 16.5 Å³; N -1.60 e and 15.7 Å³", "elastic_dipole_eV": {"HSE06": [5.5, 10.8, 5.1, 3.6, 0.0, 0.0], "DD-r²SCAN": [6.3, 12.1, 6.0, 3.7, 0.0, 0.0], "r²SCAN": [7.2, 12.4, 6.0, 3.5, 0.0, 0.0]}, "relaxation_volume_Å3": {"HSE06": 8.4, "DD-r²SCAN": 9.5, "r²SCAN": 10.8}, "slopes_of_the_formation_energy": {"meV_per_%_of_biaxial_strain": {"(0 0 1)": {"HSE06": -147, "DD-r²SCAN": -169, "r²SCAN": -181}}, "meV_per_%_of_strain_under_uniaxial_stress": {"[1 0 0]": {"HSE06": -12, "DD-r²SCAN": -16, "r²SCAN": -27}}}}], "levels": [{"transition": "(+2/+1)", "notes": ["In r²SCAN it lies outside the gap."], "above_the_valence_band_eV": {"HSE06": 0.21, "DD-r²SCAN": 0.87, "r²SCAN": -0.4}, "growth_of_its_distance_from_the_valence_band_meV_per_GPa": {"HSE06": -7, "DD-r²SCAN": -5, "r²SCAN": 2}, "growth_of_its_distance_from_the_conduction_band_meV_per_GPa": {"HSE06": 65, "DD-r²SCAN": 68, "r²SCAN": 64}}, {"transition": "(+1/0)", "above_the_valence_band_eV": {"HSE06": 1.77, "DD-r²SCAN": 2.64, "r²SCAN": 1.14}, "growth_of_its_distance_from_the_valence_band_meV_per_GPa": {"HSE06": 5, "DD-r²SCAN": 8, "r²SCAN": 11}, "growth_of_its_distance_from_the_conduction_band_meV_per_GPa": {"HSE06": 52, "DD-r²SCAN": 55, "r²SCAN": 55}}], "agreement_of_the_methods": "Each of the defect's volumes and slopes has 3 methods. Of the 15 that aren't close to zero, they differ on the sign of 1 (the shift of (+2/+1) from the valence band), and their range is a median 16% of the largest size. They differ on the order of the charges' volumes.", "series_in_HSE06": {"hydrostatic_pressure": {"volume_change_%": [-1.5, 0.0, 1.5], "pressure_GPa": [2.08, 0.0, -2.21], "band_gap_eV": [6.716, 6.587, 6.467], "charge_+2": {"change_in_formation_energy_meV": [113, 0, -122], "the_same_at_the_conduction_band_meV": [370, 0, -363], "mean_distance_from_N_to_its_1_nearest_N_Å": [1.243, 1.242, 1.241]}, "charge_+1": {"change_in_formation_energy_meV": [108, 0, -96], "the_same_at_the_conduction_band_meV": [236, 0, -216], "mean_distance_from_N_to_its_1_nearest_N_Å": [1.368, 1.37, 1.372]}, "charge_0": {"change_in_formation_energy_meV": [128, 0, -100], "mean_distance_from_N_to_its_1_nearest_N_Å": [1.53, 1.534, 1.54]}, "(+2/+1)_above_the_valence_band_eV": [0.207, 0.212, 0.239], "(+1/0)_above_the_valence_band_eV": [1.795, 1.774, 1.769]}, "biaxial_strain_on_(0 0 1)": {"strain_%": [-2.0, -1.0, 0.0, 1.0, 2.0], "stress_GPa": [-6.86, -3.59, 0.0, 3.87, 7.85], "volume_change_per_unit_strain": 1.71, "band_gap_eV": [6.892, 6.735, 6.587, 6.447, 6.306], "rise_of_the_valence_top_beyond_its_mean_slope_meV": [-27, -7, 0, -6, -22], "charge_+2": {"change_in_formation_energy_meV": [219, 124, 0, -167, -376], "the_same_at_the_conduction_band_meV": [828, 419, 0, -448, -939], "mean_distance_from_N_to_its_1_nearest_N_Å": [1.244, 1.243, 1.242, 1.24, 1.238]}, "charge_+1": {"change_in_formation_energy_meV": [276, 129, 0, -123, -249], "the_same_at_the_conduction_band_meV": [581, 277, 0, -263, -530], "mean_distance_from_N_to_its_1_nearest_N_Å": [1.363, 1.366, 1.37, 1.373, 1.376]}, "charge_0": {"change_in_formation_energy_meV": [394, 171, 0, -131, -239], "mean_distance_from_N_to_its_1_nearest_N_Å": [1.519, 1.526, 1.534, 1.543, 1.553]}, "(+2/+1)_above_the_valence_band_eV": [0.27, 0.218, 0.212, 0.256, 0.34], "(+1/0)_above_the_valence_band_eV": [1.892, 1.816, 1.774, 1.766, 1.785]}, "uniaxial_stress_along_[1 0 0]": {"strain_%": [-1.0, 0.0, 1.0], "stress_GPa": [-2.97, 0.0, 3.0], "volume_change_per_unit_strain": 0.53, "band_gap_eV": [6.659, 6.587, 6.501], "charge_+2": {"change_in_formation_energy_meV": [-43, 0, 25], "the_same_at_the_conduction_band_meV": [101, 0, -148], "mean_distance_from_N_to_its_1_nearest_N_Å": [1.243, 1.242, 1.241]}, "charge_+1": {"change_in_formation_energy_meV": [-28, 0, 19], "the_same_at_the_conduction_band_meV": [44, 0, -67], "mean_distance_from_N_to_its_1_nearest_N_Å": [1.367, 1.37, 1.372]}, "charge_0": {"change_in_formation_energy_meV": [10, 0, -15], "mean_distance_from_N_to_its_1_nearest_N_Å": [1.527, 1.534, 1.542]}, "(+2/+1)_above_the_valence_band_eV": [0.228, 0.212, 0.206], "(+1/0)_above_the_valence_band_eV": [1.812, 1.774, 1.74]}}, "run_times": ["HSE06 relaxation and search for lower states of the perfect supercell, in the DFT code (160 atoms): 24 s on one H200.", "HSE06 relaxation and search for lower states, in the DFT code, 3 runs (160 atoms): 27 to 39 s each on one H100.", "HSE06 relaxations and searches for lower states under strain of the perfect supercell, in the DFT code, 3 runs (160 atoms): 44 to 80 s each on one H200.", "HSE06 relaxations and searches for lower states under strain, in the DFT code, 3 runs (160 atoms): 133 to 236 s each on one H100.", "DD-r²SCAN relaxation and search for lower states of the perfect supercell, in the DFT code (160 atoms): 47 s on one H200.", "DD-r²SCAN relaxation and search for lower states, in the DFT code, 3 runs (160 atoms): 41 to 46 s each on one H100.", "r²SCAN relaxation and search for lower states of the perfect supercell, in the DFT code (160 atoms): 101 s on 8 vCPUs (AMD EPYC).", "r²SCAN relaxation and search for lower states, in the DFT code, 3 runs (160 atoms): 181 to 258 s each on 8 vCPUs (AMD EPYC 9755)."]}